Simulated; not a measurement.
{"what": "One Ar atom of 25 eV hits Si(111), with one H on each top Si atom, along the normal, as an ion from a plasma would", "aimed_at": "point 1 of an evenly scattered sequence", "series": "Other records change one of the energy, the projectile, the angle, the aim and the surface.", "method": "Born–Oppenheimer dynamics on r²SCAN forces from plane-wave PAW DFT in VASP, at a cutoff of 400 eV, with the PAW files Si_GW, H_GW and Ar_GW, one k-point off Γ, Gaussian smearing of 0.08 eV and no dipole correction. Our script moved the atoms by velocity Verlet, with a varying time step. The slab was relaxed in r²SCAN, to forces of 0.02 eV/Å, and starts at rest, with no thermal or zero-point motion. The Ar arrives as a neutral atom with 25 eV far from the surface, and stands for an ion that has been neutralised on its way in. The atoms at the slab's back are on weak springs, with friction and a mass of at least 16 daltons, so that they take up the shock as a deep solid would. Atoms over 4.3 Å to the side of the first contact have a weaker friction, which takes up what would have spread sideways, unless the projectile has touched them or they're off their sites. Spin-polarised states are tried as atoms come loose. They're also tried every 70 steps while a bond is broken. From 487 fs on, up to 32 more trials come every four steps while a recoil of B, C, N, O, S, Se, Mo or W that has been torn from its bonds has no moment, or has come back with a high spin (when a lower one is tried), and up to 20 of them every ten steps while a bond is broken and there's no spin. A torn recoil counts as loose. If a trial's state is lower, and the atom or group that gains the moment is loose, that gets the difference back as motion, having been pulled back by too high a state. Otherwise the difference is lost. Whatever comes clear of the slab is taken out of the cell, and its energy is corrected for the rest of its way by calculating it and the slab apart. The run ends 60 fs after the last atom had 1 eV or was on its way out, or at a limit of time or steps. It goes on for up to 510 fs after the hardest collision while a halogen, or a projectile heavier than He, is driven in and most of the energy is potential, since it may then rebound. If a bond has changed, an atom other than H is over 2 Å from its place, or the slab has gained or lost an atom, it's then relaxed with its back held, which is a sudden quench.", "surface": "The slab was cut from the bulk crystal, with 3 bilayers and an H-capped back. The lowest bilayer and its H are held. For this impact it was thickened by 3.1 Å of its crystal. The cell is Si₇₂H₁₈, over 115 Å², and 13.2 Å thick. Here only 27 atoms count as its back, and the rest are free.", "known_errors": "This is one trajectory, and no yield or mean. The first collision changes smoothly with the aim and the energy, but what leaves and what damage stays can change wholly with a shift of a few tenths of an Å, as a real surface's vibrations would bring. The surface is undamaged, where one under a plasma is soon disordered. The electrons stay in their ground state, so an ion's neutralisation energy and any heating of the electrons are left out. Along the part of its path that lies no more than 1 Å outside the slab, Lindhard and Scharff's formula puts the projectile's loss to them at 1.7 eV (7% of its energy), which is only a rough guide for so slow an atom. The usual cells' sizes and frictions were tested with the learned potential NEP89 and a ZBL repulsion, on 780 impacts of Ar at 25 to 75 eV on 13 surfaces, against cells of about 800 to 1,500 atoms, which for the amorphous ones were wider but no deeper. The projectile's fate was the same in 97%, and the energy that it kept differed by a mean 0.4% of the impact's. Where either cell lost an atom off its top, both lost as many in about 70%. The counts of broken bonds differed by 28% of their mean. This sort of impact hasn't been checked against measurements.", "doubts": ["Some of these results are doubtful; see the notes after them."], "depths": "Depths count down from the host's top, which is the highest atom of its own elements in the slab at rest, outside any loose molecule, and are negative above that. Bonds are judged by distance.", "first_atoms_near_the_line_of_flight_in_r²SCAN": [{"atom": "H", "depth_Å": -1.5, "off_the_line_by_Å": 1.72, "bonded_to": "1 Si", "its_shortest_bond_Å": 1.5, "Bader_charge_e": -0.62}, {"atom": "Si", "depth_Å": 0.0, "off_the_line_by_Å": 1.72, "bonded_to": "3 Si and 1 H", "its_shortest_bond_Å": 1.5, "Bader_charge_e": 0.55}, {"atom": "Si", "depth_Å": 0.76, "off_the_line_by_Å": 1.74, "bonded_to": "4 Si", "its_shortest_bond_Å": 2.34}, {"atom": "Si", "depth_Å": 3.11, "off_the_line_by_Å": 1.74, "bonded_to": "4 Si", "its_shortest_bond_Å": 2.35}], "outcome_in_r²SCAN": "The Ar is still trapped at the end, and once relaxed lies 3.9 Å beneath the host's top, 2.55 Å from the nearest Si. Nothing leaves within 533 fs. Once relaxed, atoms of the slab that have moved by over 1 Å: 2 Si (the deepest began 3.9 Å beneath the host's top). The furthest move is 1.65 Å. Bonds between its remaining atoms that are broken: 1 Si–Si. New ones: 2 Si–Si (2.66 to 2.75 Å).", "the_trajectory_in_r²SCAN": {"fs": 533, "steps": 400, "the_projectile's_greatest_depth_Å": 4.41, "its_closest_approaches_Å": {"H": 2.1, "Si": 1.75}, "falls_to_a_lower_electronic_state": ["0.05 eV at 279 fs"], "greatest_kinetic_energy_of_one_of_the_slab's_atoms_eV": {"Si": {"in_the_trajectory": 4.05, "from_a_head-on_collision_of_two_free_atoms": 24.24}, "H": {"in_the_trajectory": 0.83, "from_a_head-on_collision_of_two_free_atoms": 2.4}}, "where_the_energy_is_at_the_end_eV": {"the_motion_of_all_that_left": 0.0, "the_motion_of_all_that_stayed": 4.87, "potential_energy": 11.11, "taken_up_by_friction": 9.15, "lost_in_changes_of_electronic_state": 0.05, "lost_by_the_total's_error": -0.18}, "some_steps": {"columns": ["fs", "the projectile's depth, Å", "its kinetic energy, eV", "its nearest atom, Å", "the slab's kinetic energy, eV", "the potential energy, eV"], "rows": [[1.2, -3.92, 25.01, "H 2.97", 0.0, -0.01], [7.1, -3.27, 24.91, "H 2.49", 0.0, 0.09], [13.0, -2.62, 24.46, "H 2.15", 0.04, 0.49], [19.0, -1.98, 23.42, "H 2.17", 0.3, 1.29], [25.1, -1.34, 21.4, "Si 2.26", 0.37, 3.25], [31.4, -0.73, 17.4, "Si 2.06", 0.64, 6.99], [39.7, -0.04, 13.19, "Si 2.14", 2.5, 9.33], [47.6, 0.55, 12.29, "Si 2.27", 3.01, 9.7], [75.4, 2.4, 3.58, "Si 1.75", 4.56, 16.78], [205.8, 3.72, 0.8, "Si 2.31", 6.46, 15.49], [369.1, 4.41, 0.16, "Si 2.39", 5.38, 13.61], [532.1, 4.1, 0.08, "Si 2.63", 4.8, 11.13]]}}, "the_hardest_collision": {"about": "The step with the greatest force on the projectile, before anything had left. Its potential energy counts from the slab at rest and the projectile far away, and is a single point in each method on r²SCAN's structures. ", "fs": 75.4, "depth_Å": 2.4, "nearest_atom": "Si", "distance_Å": 1.75, "r²SCAN_force_eV_per_Å": 17.1, "the_projectile's_kinetic_energy_eV": 3.58, "potential_energy_eV": {"r²SCAN": 16.78, "r²SCAN+rVV10": 16.51, "PBEsol": 15.26, "RPBE": 17.02}, "the_methods'_spread": "1.76 eV, which is 7% of the impact's energy"}, "afterwards": {"about": "The slab was relaxed in r²SCAN to forces of 0.06 eV/Å, which can leave a few tenths of an eV of strain. The lasting energy is that of this slab over the untouched slab's and the free projectile's. The other methods' are single points on r²SCAN's structures. One k-point couples the damage to its periodic images, so each method's value includes +0.13 eV, by which a shifted 2×2 mesh changes r²SCAN's on the same structures.", "lasting_energy_eV (negative is downhill)": {"r²SCAN": 7.0, "r²SCAN+rVV10": 6.79, "PBEsol": 5.91, "RPBE": 6.93}, "methods_on_its_sign": "they agree", "starting_places_with_no_like_atom_within_1_Å": "2 Si", "the_projectile's_place": "-1.49 -1.21 -3.87", "the_furthest_moves_of_over_1_Å": ["Si from -2.52 -1.12 -3.11 to -3.80 -2.03 -2.60", "Si from -0.59 -0.01 -3.90 to 0.23 0.65 -4.16"]}, "starting_structure": {"about": "36 atoms at and beneath the first contact, relaxed in r²SCAN. All places are in Cartesian Å, with x and y from the aim, and z from the host's top. The line of flight crosses x = y = 0 at z = 3.50.", "cell": [[5.766, 9.986, 0.0], [-11.531, 0.0, 0.0], [0.0, 0.0, 27.2]], "r²SCAN_gap_on_these_k-points_eV": 1.71, "atoms": ["H 1.33 1.10 1.50", "H -0.60 -2.23 1.50", "H -2.52 1.09 1.50", "H 3.25 -2.23 1.50", "H -0.60 4.42 1.50", "H -4.44 -2.23 1.50", "H 5.17 1.10 1.50", "Si 1.33 1.09 0.00", "Si -0.60 -2.23 0.00", "Si -2.52 1.09 0.00", "Si 3.25 -2.23 0.00", "Si -0.59 4.42 0.00", "Si -4.44 -2.23 0.00", "Si 5.17 1.09 0.00", "Si 3.25 4.42 0.00", "Si 1.33 -1.12 -0.76", "Si -0.59 2.21 -0.76", "Si -2.52 -1.12 -0.76", "Si 3.25 2.21 -0.76", "Si -0.59 -4.45 -0.76", "Si -4.44 2.21 -0.76", "Si 5.17 -1.12 -0.76", "Si 3.25 -4.45 -0.76", "Si 1.33 -1.12 -3.11", "Si -0.59 2.20 -3.11", "Si -2.52 -1.12 -3.11", "Si 3.25 2.20 -3.11", "Si -0.59 -4.45 -3.11", "Si -4.44 2.20 -3.11", "Si 3.25 -0.01 -3.90", "Si -2.52 3.32 -3.90", "Si -4.44 -0.01 -3.90", "Si -0.59 -0.01 -3.90", "Si 1.33 3.32 -3.90", "Si 1.33 -3.34 -3.90", "Si -2.52 -3.34 -3.90"]}, "notes_on_the_results": {"doubts": ["The run reached its limit of steps at 533 fs, so more might yet have happened."]}, "run_times": ["r²SCAN relaxation in VASP (90 atoms): 266 s on 32 vCPUs (AMD EPYC).", "single points of a free atom or molecule in VASP, in several spin states (r²SCAN) (1 atoms): 32 s on 16 vCPUs (AMD EPYC).", "a leg of a r²SCAN trajectory in VASP, 3 runs (91 atoms): 1,350 to 7,235 s each on 32 vCPUs (AMD EPYC, Intel Xeon).", "single points in VASP (r²SCAN, r²SCAN+rVV10, PBEsol, RPBE), 3 runs (90 to 91 atoms): 169 to 194 s each on 32 vCPUs (AMD EPYC, Intel Xeon).", "single points of a free atom or molecule in VASP, in several spin states (r²SCAN, r²SCAN+rVV10, PBEsol, RPBE) (1 atoms): 54 s on 16 vCPUs (AMD EPYC).", "r²SCAN relaxation in VASP, after an impact (91 atoms): 543 s on 32 vCPUs (AMD EPYC).", "single point in VASP (r²SCAN), 2 runs (90 to 91 atoms): 111 to 212 s each on 32 vCPUs (AMD EPYC, Intel Xeon).", "r²SCAN single point in VASP, with Bader's charges by critic2 (90 atoms): 190 s on 32 vCPUs (AMD EPYC)."]}